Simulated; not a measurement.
{"formula": "Y5Bi3S", "space_group": "P6_3/mcm", "property": "Bader charges", "method": {"name": "r²SCAN+rVV10, with Bader's analysis of the density", "program": "our DFT code", "known_error": "In our tests on over 100 crystals, our DFT code's and VASP's mean charges of an element differed by 0.01 e in the median, and by about 0.3 e at most, in perchlorates, where our DFT code's match a calculation with all the electrons."}, "notes": ["Sites are numbered by element in the order of the structure's list, and are given only where an element's atoms differ by 0.05 e or more.", "A Bader charge is not an oxidation state: in a salt it's usually smaller, and in an alloy it also counts how the atoms share the space.", "Our own script averages the atoms' charges, and gives any maximum of the density on a bond between two like atoms of a non-metal or metalloid to those atoms.", "Electrons between the atoms, as in an electride, count as an atom's unless the density has a maximum there.", "The values leave out spin–orbit coupling."], "caution": "The crystal's structure or ground state is in some doubt; see the notes after the results.", "structure": {"cell": {"a": 9.115, "c": 6.565}, "sites": [["Y", "4d", "1/3", "2/3", 0], ["Y", "6g", 0.2484, 0, 0.25], ["Bi", "6g", 0.6045, 0, 0.25], ["S", "2b", 0, 0, 0]], "relaxed_in": "r²SCAN+rVV10", "starting_structure": "a guess, made by putting other elements into another crystal's structure, and relaxing or resizing it with learned potentials"}, "values": {"mean_charges_e": {"Y": 1.45, "Bi": -1.91, "S": -1.54}, "charges_of_unlike_sites_e": {"Y1": 1.27, "Y2": 1.57}, "mean_basin_volumes_Å3": {"Y": 17.9, "Bi": 40.7, "S": 24.5}}, "ground_state": {"method": "r²SCAN+rVV10", "program": "our DFT code", "energy_above_hull_meV_per_atom": 0, "magnetic_order": "antiferromagnetic", "kind_of_order_is_decided_in_this_method": false}, "notes_on_the_results": {"notes": ["The remaining notes are on the crystal's structure and ground state.", "The magnetic order is undecided, since the lowest states are too close to rank with confidence. DFT often gives a metal weak moments that the real one lacks, so this one's may not be real."]}, "run_times": {"this_property": ["Our DFT code, r²SCAN+rVV10 single point with Bader charges (18 atoms, 288 k-points, spin-polarised): 2.0 min on 16 vCPUs (AMD EPYC)."]}}